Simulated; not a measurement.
{"formula": "La2As4O9", "space_group": "P-1", "property": "orbital make-up of the electronic states", "method": {"name": "r²SCAN, with Löwdin's projections of the states", "program": "our DFT code", "known_error": "In our tests on 61 crystals, our DFT code and VASP agreed within 0.05 eV on a centre and 1 point on a share nine times in ten, but another choice of orbitals often changes a share by 10 to 60% of itself, and typically moves a centre by 0.1 eV, or by 0.3 for an early metal's d and 0.7 for a metal's p."}, "notes": ["Our DFT code projects the states on free atoms' orbitals, made orthogonal by Löwdin's method, and our own script averages over energy, so counts and shares are approximate.", "A shell's centre is the mean energy of the middle 80% of its filled states, over all its element's atoms, and its marks are the means around their 10% and 90% points. Its count includes its share of the bonds, so a formally empty shell has one too.", "What a shell has below the lowest energy that is counted, as in the 2s bands of N, O and F, is left out, so its count can be short.", "Energies are from the valence-band top, and states are counted down to −12 eV, or −17 for As 4s. A shell may have gaps between its marks, so its centre is a mean and needn't be a level. Weight in a distant band can pull a mark far out, and the centre too.", "The shares of the highest filled and the lowest empty state are means over any states that are degenerate with them. Those within 0.3 eV can differ, since a flatter band nearby can outweigh that state.", "The rest of the states lies in shells that aren't named, such as most elements' outer s, or in no orbital, as between the atoms. Most metals' empty p shells aren't projected on, so their neighbours' counts and shares take in part of that weight.", "The d shell of La is wide enough to take in part of the neighbours' states, so its weight in the filled states can be too high.", "The f shell of La is empty in the free atom, so its count is mixed in from other states, and its weight in the filled states depends much on the projection.", "r²SCAN puts the empty f levels of La too low, so their share of the lowest empty states can be too high.", "The remaining notes are on the crystal's structure and ground state.", "The gap in r²SCAN is typically 20 to 30% too narrow, by our tests."], "caution": "The crystal's structure or ground state is in some doubt; see the notes after the results.", "values": {"filled_shells": {"La 5d": {"electrons_per_atom": 1.1, "centre_eV": -3.27, "lower_mark_eV": -5.7, "upper_mark_eV": -1.3}, "La 4f": {"electrons_per_atom": 0.2, "centre_eV": -2.28, "lower_mark_eV": -4.9, "upper_mark_eV": -0.7}, "As 4s": {"electrons_per_atom": 1.3, "centre_eV": -6.92, "lower_mark_eV": -10.5, "upper_mark_eV": -0.5}, "As 4p": {"electrons_per_atom": 1.8, "centre_eV": -3.67, "lower_mark_eV": -6.1, "upper_mark_eV": -0.6}, "O 2p": {"electrons_per_atom": 4.9, "centre_eV": -2.88, "lower_mark_eV": -6.3, "upper_mark_eV": -1.0}}, "shares_within_0.3_eV_of_the_valence_band_top_percent": {"O 2p": 57, "As 4p": 20, "As 4s": 18, "La 5d": 2, "La 4f": 1, "the rest": 3}, "shares_within_0.3_eV_of_the_conduction_band_bottom_percent": {"As 4p": 55, "O 2p": 14, "La 5d": 8, "La 4f": 6, "As 4s": 2, "the rest": 16}, "shares_of_the_highest_filled_state_percent": {"O 2p": 56, "As 4s": 20, "As 4p": 19, "La 5d": 1, "La 4f": 1, "the rest": 3}, "shares_of_the_lowest_empty_state_percent": {"As 4p": 52, "O 2p": 13, "La 5d": 11, "La 4f": 4, "As 4s": 2, "the rest": 17}}, "structure": {"cell": {"a": 7.022, "b": 7.819, "c": 9.796, "alpha": 96.16, "beta": 104.29, "gamma": 104.54}, "sites": [["La", "2i", 0.2165, 0.0326, 0.4014], ["La", "2i", 0.2465, 0.557, 0.3801], ["As", "2i", 0.1723, 0.2794, 0.0606], ["As", "2i", 0.2548, 0.4228, 0.7125], ["As", "2i", 0.3083, 0.8464, 0.7041], ["As", "2i", 0.3177, 0.7373, 0.0811], ["O", "2i", 0.0104, 0.279, 0.6725], ["O", "2i", 0.1028, 0.8073, -0.0117], ["O", "2i", 0.1273, 0.9484, 0.6279], ["O", "2i", 0.1456, 0.6038, 0.6434], ["O", "2i", 0.1816, 0.5162, 0.1109], ["O", "2i", 0.2227, 0.253, 0.2385], ["O", "2i", 0.3424, 0.369, 0.5624], ["O", "2i", 0.3569, 0.8329, 0.2565], ["O", "2i", 0.4087, 0.8344, 0.5539]], "relaxed_in": "r²SCAN", "starting_structure": "a guess, made by putting other elements into another crystal's structure, and relaxing or resizing it with learned potentials"}, "ground_state": {"method": "r²SCAN", "program": "our DFT code", "energy_above_hull_meV_per_atom": 4, "magnetic_order": "none"}, "notes_on_the_results": {"notes": ["The remaining notes are on the crystal's structure and ground state.", "Learned potentials relaxed some other structures of this formula and put them higher, and DFT didn't calculate them, so one may still be lower."]}, "run_times": {"this_property": ["Our DFT code, r²SCAN single point with density of states (30 atoms, 48 k-points, 432-point k-mesh for the density of states): 2.3 min on 16 vCPUs (AMD EPYC)."]}}